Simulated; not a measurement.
{"series": "Adsorption of AsH3 on α-Al₂O₃(0001)", "what_changes": "how the surface is ended", "about": "These values are gathered from the members' own records, and the series may have further members that aren't given here. A pair of members is compared in the methods that have both. The methods disagree on it if two put it in opposite orders, each by more than any stated margin, and it's otherwise too close to tell if one is within that margin. Signs are counted likewise. A percentage is null where the mean size is within the margin. Agreement between methods doesn't show that they're right.", "quantities": [{"quantity": "adsorption energy, in eV", "methods_and_checks": ["Plane-wave PAW DFT, with one adsorbate in a periodic slab's cell. A learned potential proposed the poses, r²SCAN+rVV10 relaxed the best, and the other functionals took its lowest structure, which they relaxed again on metals and left as it was elsewhere, so another form may be lower in them. Each value is for the lowest structure found in which the adsorbate stays whole, counted from the clean slab and the free adsorbate, and is negative for binding. A member that reacted in every start, or in effect in its lowest structure, is missing. Reactions weren't searched for and no barrier was calculated, so a member with no remark on a lower product may be only metastable too. Members can also differ in their cell, as each one's coverage shows, and unlike surfaces in their slab's thickness and in how fully they're ended."], "members": [{"member": "bare α-Al₂O₃(0001)", "note": "0.7 per nm²; As bonded to the surface's Al at 2.56 Å; its class is unchecked against measurements", "r²SCAN+rVV10": -0.79, "rev-vdW-DF2": -0.69, "RPBE-D3": -0.72, "HSE06-D3": -0.95, "ωB97M-V": -0.76}, {"member": "fluorinated α-Al₂O₃(0001), with 15.3 bridging F per nm²", "note": "0.7 per nm²; no bond to the surface; its class is unchecked against measurements", "r²SCAN+rVV10": -0.16, "rev-vdW-DF2": -0.14, "RPBE-D3": -0.19, "HSE06-D3": -0.24, "ωB97M-V": -0.17}, {"member": "hydroxylated α-Al₂O₃(0001), with 15.3 bridging OH per nm²", "note": "0.7 per nm²; no bond to the surface; its class is unchecked against measurements", "r²SCAN+rVV10": -0.31, "rev-vdW-DF2": -0.28, "RPBE-D3": -0.34, "HSE06-D3": -0.4, "ωB97M-V": -0.34}], "agreement": {"margin": 0.05, "all methods": {"on_each_member's_sign": {"agree": 3, "disagree": 0}, "on_each_pair's_order": {"agree": 3, "disagree": 0}}, "rev-vdW-DF2 against r²SCAN+rVV10": {"on_each_member's_sign": {"agree": 3, "disagree": 0}, "on_each_pair's_order": {"agree": 3, "disagree": 0}, "mean_difference": 0.05, "mean_absolute_difference_as_percent_of_the_mean_size": 11.9, "mean_absolute_difference_in_changes_between_members_as_percent_of_their_mean_size": 12.7}, "RPBE-D3 against r²SCAN+rVV10": {"on_each_member's_sign": {"agree": 3, "disagree": 0}, "on_each_pair's_order": {"agree": 3, "disagree": 0}, "mean_difference": 0.00333, "mean_absolute_difference_as_percent_of_the_mean_size": 10.3, "mean_absolute_difference_in_changes_between_members_as_percent_of_their_mean_size": 15.9}, "HSE06-D3 against r²SCAN+rVV10": {"on_each_member's_sign": {"agree": 3, "disagree": 0}, "on_each_pair's_order": {"agree": 3, "disagree": 0}, "mean_difference": -0.11, "mean_absolute_difference_as_percent_of_the_mean_size": 26.2, "mean_absolute_difference_in_changes_between_members_as_percent_of_their_mean_size": 12.7}, "ωB97M-V against r²SCAN+rVV10": {"on_each_member's_sign": {"agree": 3, "disagree": 0}, "on_each_pair's_order": {"agree": 3, "disagree": 0}, "mean_difference": -0.00333, "mean_absolute_difference_as_percent_of_the_mean_size": 5.6, "mean_absolute_difference_in_changes_between_members_as_percent_of_their_mean_size": 9.5}}}]}